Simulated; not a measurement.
{"series": "Competing phases: rock-salt BaO with n times 1 Ca for Ba, with its cations in a quasi-random order, stress-free", "what_changes": "the share", "about": "These values are gathered from the members' own records, and the series may have further members that aren't given here. A pair of members is compared in the methods that have both. The methods disagree on it if two put it in opposite orders, each by more than any stated margin, and it's otherwise too close to tell if one is within that margin. Signs are counted likewise. A percentage is null where the mean size is within the margin. Agreement between methods doesn't show that they're right.", "quantities": [{"quantity": "its energy over the compounds into which it could split, in meV per formula unit", "methods_and_checks": ["DFT in VASP at 0 K, in small ordered cells, from structures that the learned potential PET-MAD proposed. Each functional has its own relaxations, but for HSE06, which is on the r²SCAN+rVV10 structures. For such cells it has no check against measurements. A doped cell is one arrangement in one shape of cell, either of which can decide the sign of a change."], "members": [{"member": "n = 1 in 16 formula units, Ba₁₅CaO₁₆", "r²SCAN+rVV10": 48.2, "PBEsol": 42.0, "LDA": 45.7, "HSE06": 44.8}, {"member": "n = 2 in 16 formula units, Ba₁₄Ca₂O₁₆", "r²SCAN+rVV10": 87.8, "PBEsol": 78.4, "LDA": 84.4, "HSE06": 83.7}, {"member": "n = 4 in 16 formula units, Ba₁₂Ca₄O₁₆", "r²SCAN+rVV10": 149.4, "PBEsol": 130.4, "LDA": 139.6, "HSE06": 143.2}], "agreement": {"margin": 1.5, "all methods": {"on_each_member's_sign": {"agree": 3, "disagree": 0}, "on_each_pair's_order": {"agree": 3, "disagree": 0}}, "PBEsol against r²SCAN+rVV10": {"on_each_member's_sign": {"agree": 3, "disagree": 0}, "on_each_pair's_order": {"agree": 3, "disagree": 0}, "mean_difference": -11.5, "mean_absolute_difference_as_percent_of_the_mean_size": 12.1, "mean_absolute_difference_in_changes_between_members_as_percent_of_their_mean_size": 12.6}, "LDA against r²SCAN+rVV10": {"on_each_member's_sign": {"agree": 3, "disagree": 0}, "on_each_pair's_order": {"agree": 3, "disagree": 0}, "mean_difference": -5.23, "mean_absolute_difference_as_percent_of_the_mean_size": 5.5, "mean_absolute_difference_in_changes_between_members_as_percent_of_their_mean_size": 7.2}, "HSE06 against r²SCAN+rVV10": {"on_each_member's_sign": {"agree": 3, "disagree": 0}, "on_each_pair's_order": {"agree": 3, "disagree": 0}, "mean_difference": -4.57, "mean_absolute_difference_as_percent_of_the_mean_size": 4.8, "mean_absolute_difference_in_changes_between_members_as_percent_of_their_mean_size": 2.8}}}]}